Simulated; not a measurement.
{"film": "amorphous In–Zn oxide (In:Zn = 1:5)", "defect": "an oxygen vacancy", "series": "Oxygen vacancies in amorphous In–Zn oxide (In:Zn = 1:5), from site to site", "method": "Plane-wave PAW DFT in our DFT code, at the one k-point (¼, ¼, ¼) and at the film's own fixed lattice. r²SCAN found the structures, with the middle of a smooth cutoff at 330 eV in the searches and then at 540 eV. HSE06, DD-PBE0 and HISS are single points at those structures, at 510 eV. DD-PBE0 has 1/ε∞ = 0.253 of exact exchange, by the film's calculated ε∞, and HISS is a double range-separated hybrid. An even number of electrons was relaxed without spin, and then tested for a lower magnetic state in r²SCAN, but in the hybrids only at saddles with a narrow gap. \"HSE06, relaxed\" is no single point, but has each structure converged again in HSE06. At each charge DFT relaxed starting structures about the site, and for a full shell that stayed there a learned potential proposed more. The lowest form at the site was taken, which needn't be the lowest in the cell. Where hops were searched, it then settled, step by step, into any lower minimum that it reaches with its electrons kept, either over less than 0.2 eV or, if that minimum is no hop away, by a way no higher than its lowest hop. Values are for the settled form unless they say otherwise. A vacancy lies at that O site of the perfect film which is left over when all O are matched to those by the least movement, so it can move while trapped electrons stay on some of the same metals. An ionised one often settles at another site, and its main level then includes that move. Annealing, which wasn't done, would let an ionised one find lower sites and the glass close up further about it, and so raise its levels. A hop moves an O or H by over 1.5 Å to another site, or changes what an H is bonded to. It keeps any trapped electrons at every minimum and saddle on its way, and in r²SCAN has a barrier back of at least 0.15 eV. Its barrier is r²SCAN's highest saddle over the start, with no zero-point energy or correction for images. Where it has several, those within 0.1 eV of that one were tested too, and some lower ones, as where its prefactor is large. Its rate adds the waiting time over any of them that lengthens the wait by a quarter or more in some method. An untested one may still be the slowest. A rate is along that one way, and counts no time in any minimum but the start. A hop's end may fall further. A single hop may be undone, so these aren't the activation energies of diffusion. Climbing-image nudged elastic bands (NEBs) ran towards the likeliest neighbouring minima. A saddle was sought at each hump, and any that converged was relaxed down both sides, until saddles, or NEBs with no hump, joined the two ends, or a few rounds had run. The lowest hops found are given, with each sort of end in turn. Rates are from harmonic transition-state theory with quantum modes and no thermal expansion, times Skodje and Truhlar's tunnelling factor for a parabolic barrier. A prefactor is one saddle's rate divided by exp(−barrier/kT), so it includes the zero-point energy, which the barrier leaves out. Every method's rate has r²SCAN's prefactor, in which any other mode within 15 cm⁻¹ of zero counts as 15. The modes are the whole cell's, at the lower cutoff. Structures and charges are r²SCAN's. In, Ga and Zn count as bonded to O within 2.65, 2.35 and 2.5 Å, and to H within 2.45, 2.2 and 2.25. A bond to O is broken or made if it passes that by 0.15 Å on both sides. Coordinates are in Å from the O, the vacant site, the H or the middle of two H.", "film's_making": "The film is modelled by 6 cubic, periodic and stoichiometric cells of 150 atoms, with no surface and no hydrogen of their own. A learned potential cooled each from a melt, at 30 K/ps from 1,900 to 700 K, at no pressure. Most compositions were cooled more slowly, but those like this one then tend to crystallise. 2 more of this film's cells were dropped for beginning to crystallise. r²SCAN relaxed the cells to zero pressure, though a cube keeps a shear stress of about 1 GPa, and aged them: it put a vacancy (neutral, and +2) or a proton at each O, or a hydride beside each metal atom, relaxed, undid that and relaxed again, and kept any form that was over 0.04 eV lower with no O–O or metal–metal bond. A wider search can still find lower ones. A sputtered or ALD film isn't made so, and its structure may differ.", "known_errors": "At 34 sites r²SCAN's search was repeated with twice the effort and another seed. Of their 50 lowest barriers, 37 stayed within 0.05 eV. The rest moved by a median of 24%, and three several-fold, mostly as the defect began in another form. At the full cutoff and with opposite finite differences, 12 hops' r²SCAN prefactors moved by 0.08 of a decade (root mean square; 20%), but the harmonic approximation itself wasn't tested. Converged again in cells eight times as large, in r²SCAN at the lower cutoff, 61 barriers moved by 0.10 eV (root mean square; 12% of their mean), and most where the defect rearranges the film widely. Nine more had saddles whose filled level lay over r²SCAN's conduction edge or within 0.3 eV of it, and at least four of those ionised. Even with their electrons kept at the defect, the nine fell by 25% on average (17% in HSE06 at those structures), and two by over 75%. At the same structures, 31 r²SCAN barriers differed in VASP by 0.05 eV (root mean square; 6%). Against the RPA at the same structures, 36 barriers of defects with H were on average 12% lower in r²SCAN, and 7 to 8% in HSE06 and DD-PBE0, while HISS's scattered by 12%. For 24 of bare vacancies, the root mean square difference was 5% in HSE06 and DD-PBE0, 10% in r²SCAN and 14% in HISS. ", "lab_check": "We found no measured barrier or rate that is known to be this defect's, so these values are unchecked. Models of films' anneals and transistors' drift that were built on like calculations have missed their tests against measurements.", "cell": {"atoms": "In12 Zn60 O78", "side_Å": 12.22, "film's_density_g/cm³": 5.92}, "site": "cell 6, site 103 (InZn3), an O that was chosen at random, apart from its cell's others", "charges": [{"charge": "+2", "start": {"vacant_O_site_in_the_perfect_film,_which_isn't_the_chosen_one": {"its_metals_(and_how_many_O_each_has)": "Zn at 1.91 Å (4 O), Zn at 1.93 Å (4 O), In at 2.02 Å (5 O)", "Bader_charge_e": -1.27, "electron's_potential_energy_over_the_mean_at_O_eV": 0.55}}, "search": "19 relaxations at neighbouring places, 46 NEBs and 47 saddles, after pooling with another search in this cell", "hops": [{"hop": "the vacancy moves", "saddles_on_the_way": 2, "at_the_highest": "a rearrangement on the way", "film's_change": {"furthest_move": "O by 1.94 Å", "move_over_0.5_Å": "4 O and 1 Zn", "bonds_broken": "1 In–O and 5 Zn–O", "bonds_made": "2 In–O and 2 Zn–O"}, "saddle": {"its_unstable_mode_moves_most": "O", "moving_O's_metals": "Zn at 1.80 Å (3 O), Zn at 1.89 Å (4 O), Zn at 1.95 Å (4 O)", "atoms_within_3.5_Å_of_the_moving_O_xyz": "O 0.00 0.00 0.00; Zn -0.82 0.15 1.60; Zn 1.48 -1.03 -0.55; Zn -0.52 0.35 -1.84; O 1.12 -0.45 -2.51; O -1.93 1.66 1.27; Zn -1.55 2.43 -0.49; O -0.18 2.29 -1.93; O 0.73 -2.84 -1.11; O 2.70 -1.62 0.81; Zn -0.93 -3.19 -0.23; O 3.00 1.22 -0.93; O -2.23 -0.01 -2.58; In 2.67 1.89 1.12", "imaginary_wavenumber_cm⁻¹": 44}, "end": {"metals_about_the_emptied_site": "Zn4"}, "end_over_the_start_eV": {"r²SCAN": 0.02, "HSE06": 0.05, "DD-PBE0": 0.04, "HISS": 0.03, "HSE06, relaxed": -0.02}, "barrier_eV": {"r²SCAN": 0.25, "HSE06": 0.27, "DD-PBE0": 0.27, "HISS": 0.22}, "barrier's_range_across_methods": {"eV": 0.05, "percent_of_their_mean": 20}, "zero-point_change_eV": 0.02, "rates": {"100 °C": {"prefactor_THz": 0.59, "log10_of_the_rate_per_second": {"r²SCAN": 8.4, "HSE06": 8.1, "DD-PBE0": 8.1, "HISS": 8.8}, "range_in_decades": 0.7}, "250 °C": {"prefactor_THz": 0.65, "log10_of_the_rate_per_second": {"r²SCAN": 9.4, "HSE06": 9.2, "DD-PBE0": 9.2, "HISS": 9.7}, "range_in_decades": 0.5}, "400 °C": {"prefactor_THz": 0.68, "log10_of_the_rate_per_second": {"r²SCAN": 10.0, "HSE06": 9.8, "DD-PBE0": 9.8, "HISS": 10.2}, "range_in_decades": 0.4}}, "notes": ["At the saddle, a run in relaxed HSE06 failed."]}, {"hop": "the vacancy moves", "saddles_on_the_way": 1, "at_the_highest": "a rearrangement on the way", "film's_change": {"furthest_move": "O by 1.69 Å", "move_over_0.5_Å": "5 O and 5 Zn", "bonds_broken": "1 In–O and 6 Zn–O", "bonds_made": "2 In–O and 6 Zn–O"}, "saddle": {"its_unstable_mode_moves_most": "O", "moving_O's_metals": "Zn at 1.86 Å (4 O), Zn at 1.86 Å (3 O), In at 2.55 Å (5 O)", "atoms_within_3.5_Å_of_the_moving_O_xyz": "O 0.00 0.00 0.00; Zn -0.24 1.19 -1.41; Zn -1.73 -0.66 0.16; In 1.93 -1.08 -1.28; Zn -0.14 2.26 1.39; O 2.62 0.78 -0.73; O 1.80 -2.45 0.33; O -2.41 -1.38 -1.50; O 1.73 2.52 1.12; O -1.02 1.34 2.80; Zn 0.27 -0.02 3.27; O 0.87 1.19 -3.03; O -1.96 1.46 -2.35; O -2.83 -1.07 1.64; Zn 2.23 -1.65 2.08", "imaginary_wavenumber_cm⁻¹": 139}, "end": {"metals_about_the_emptied_site": "Zn4"}, "end_over_the_start_eV": {"r²SCAN": 0.4, "HSE06": 0.39, "DD-PBE0": 0.4, "HISS": 0.38, "HSE06, relaxed": 0.4}, "barrier_eV": {"r²SCAN": 0.79, "HSE06": 0.87, "DD-PBE0": 0.88, "HISS": 1.05, "HSE06, relaxed": 0.87}, "barrier's_range_across_methods": {"eV": 0.26, "percent_of_their_mean": 30}, "zero-point_change_eV": -0.07, "rates": {"100 °C": {"prefactor_THz": 940.0, "log10_of_the_rate_per_second": {"r²SCAN": 4.3, "HSE06": 3.2, "DD-PBE0": 3.1, "HISS": 0.8, "HSE06, relaxed": 3.2}, "range_in_decades": 3.6}, "250 °C": {"prefactor_THz": 760.0, "log10_of_the_rate_per_second": {"r²SCAN": 7.3, "HSE06": 6.5, "DD-PBE0": 6.4, "HISS": 4.7, "HSE06, relaxed": 6.5}, "range_in_decades": 2.5}, "400 °C": {"prefactor_THz": 690.0, "log10_of_the_rate_per_second": {"r²SCAN": 8.9, "HSE06": 8.3, "DD-PBE0": 8.3, "HISS": 7.0, "HSE06, relaxed": 8.3}, "range_in_decades": 2.0}}}, {"hop": "the vacancy moves", "saddles_on_the_way": 3, "at_the_highest": "a rearrangement on the way", "film's_change": {"furthest_move": "O by 2.22 Å", "move_over_0.5_Å": "8 O and 2 Zn", "bonds_broken": "2 In–O and 7 Zn–O", "bonds_made": "2 In–O and 7 Zn–O"}, "saddle": {"its_unstable_mode_moves_most": "O", "moving_O's_metals": "Zn at 1.91 Å (5 O), Zn at 1.92 Å (5 O), Zn at 1.97 Å (4 O), In at 2.55 Å (5 O)", "atoms_within_3.5_Å_of_the_moving_O_xyz": "O 0.00 0.00 0.00; Zn -1.59 0.03 -1.05; Zn 1.26 0.03 1.45; Zn 1.22 -0.82 -1.32; In -0.13 2.41 0.82; Zn -1.35 -2.06 1.01; O -0.22 1.23 2.55; O 2.79 -0.59 -0.13; O -1.81 -2.01 -0.95; O 1.92 1.98 0.80; O -1.83 2.27 -0.26; O 1.12 -2.79 -1.42; O 1.20 -0.16 -3.17; O 0.27 -3.11 1.39; Zn 3.14 1.35 -0.54", "imaginary_wavenumber_cm⁻¹": 78}, "end": {"metals_about_the_emptied_site": "InZn3"}, "end_over_the_start_eV": {"r²SCAN": 0.66, "HSE06": 0.64, "DD-PBE0": 0.65, "HISS": 0.64, "HSE06, relaxed": 0.64}, "barrier_eV": {"r²SCAN": 0.81, "HSE06": 0.76, "DD-PBE0": 0.76, "HISS": 0.79, "HSE06, relaxed": 0.76}, "barrier's_range_across_methods": {"eV": 0.05, "percent_of_their_mean": 7}, "zero-point_change_eV": 0.01, "other_saddles_that_slow_it": [{"over_r²SCAN's_highest_eV": {"r²SCAN": -0.03, "HSE06": -0.06, "DD-PBE0": -0.06, "HISS": -0.08}, "imaginary_wavenumber_cm⁻¹": 123, "zero-point_change_eV": 0.02, "prefactor_THz": {"100 °C": 1.3, "250 °C": 1.4, "400 °C": 1.5}}, {"over_r²SCAN's_highest_eV": {"r²SCAN": -0.03, "HSE06": -0.05, "DD-PBE0": -0.05, "HISS": -0.07}, "imaginary_wavenumber_cm⁻¹": 115, "zero-point_change_eV": 0.01, "prefactor_THz": {"100 °C": 1.1, "250 °C": 1.2, "400 °C": 1.2}}], "rates": {"100 °C": {"prefactor_THz": 6.3, "log10_of_the_rate_per_second": {"r²SCAN": 1.1, "HSE06": 2.1, "DD-PBE0": 2.0, "HISS": 1.8, "HSE06, relaxed": 2.1}, "range_in_decades": 1.0}, "250 °C": {"prefactor_THz": 7.0, "log10_of_the_rate_per_second": {"r²SCAN": 4.2, "HSE06": 4.9, "DD-PBE0": 4.9, "HISS": 4.7, "HSE06, relaxed": 4.9}, "range_in_decades": 0.7}, "400 °C": {"prefactor_THz": 7.3, "log10_of_the_rate_per_second": {"r²SCAN": 5.9, "HSE06": 6.5, "DD-PBE0": 6.4, "HISS": 6.3, "HSE06, relaxed": 6.5}, "range_in_decades": 0.6}}, "notes": ["Its rates count the other saddles given too, while the barrier and the prefactor beside them are those of r²SCAN's highest alone. A height over it is from single points at both saddles, as the search left them, with spin tested only at a narrow gap. Relaxed HSE06 takes HSE06's."]}]}, {"charge": "0", "start": {"vacant_O_site_in_the_perfect_film": {"its_metals_(and_how_many_O_each_has)": "Zn at 2.00 Å (4 O), Zn at 2.04 Å (4 O), Zn at 2.05 Å (4 O), In at 2.26 Å (5 O)", "Bader_charge_e": -1.29, "electron's_potential_energy_over_the_mean_at_O_eV": -0.13}, "trapped_electrons": {"of_the_highest_filled_level": "Zn with 3 O has 14% (and gains 0.45 e), Zn with 4 O has 12% (and gains 0.33 e), Zn with 3 O has 9% (and gains 0.23 e)", "closest_of_those_metals": "Zn–Zn at 2.60 Å, against 2.95 in the perfect film"}}, "search": "15 relaxations at neighbouring places, 19 NEBs and 20 saddles", "ionising": "It can give electrons to the conduction band. In r²SCAN the lowest such way found has its top 0.10 eV over the start. That is only an upper bound, and has no rate, since the band lies well over its true edge at this k-point.", "hops": "None with a converged saddle and its electrons trapped all the way was found within about 3.5 eV, which doesn't show that there is none."}], "note_on_the_runs": "A run of rough relaxations has up to four, with the time of all and the steps of the longest.", "run_times": ["rough r²SCAN relaxations of a search, in our DFT code, 11 runs (149 atoms): 77 to 275 s each on 8 vCPUs (AMD EPYC).", "rough r²SCAN bands, with their saddles and descents, in our DFT code, 65 runs (149 atoms): 71 to 2,048 s each on 8 vCPUs (AMD EPYC, AMD EPYC 9755, Intel Xeon).", "a rough r²SCAN saddle and its descents, in our DFT code, 4 runs (149 atoms): 140 to 411 s each on 4 vCPUs (AMD EPYC, AMD EPYC 9755).", "r²SCAN saddle search and single point, in our DFT code, 3 runs (149 atoms): 175 to 225 s each on 8 vCPUs (AMD EPYC, AMD EPYC 9755, Intel Xeon).", "single points in HSE06, DD-PBE0, HISS, with the search for lower states, in our DFT code, 2 runs (149 atoms): 34 s each on one H100.", "r²SCAN relaxation and single point, in our DFT code, 4 runs (149 atoms): 143 to 254 s each on 8 vCPUs (AMD EPYC, AMD EPYC 9755, Intel Xeon).", "HSE06 relaxation and single point, in our DFT code (149 atoms): 20 s on one H100.", "the whole cell's rough r²SCAN force constants, by finite differences, in our DFT code, 7 runs (149 atoms): 130 to 190 s each on one H100.", "single points in HSE06, DD-PBE0, HISS, with the search for lower states, in our DFT code, 4 runs (149 atoms): 428 to 2,032 s each on 16 vCPUs (AMD EPYC, Intel Xeon).", "HSE06 saddle search and single point, in our DFT code, 2 runs (149 atoms): 436 to 1,221 s each on 16 vCPUs (AMD EPYC, Intel Xeon).", "HSE06 relaxation and single point, in our DFT code, 2 runs (149 atoms): 582 to 593 s each on 16 vCPUs (Intel Xeon).", "single points in r²SCAN, HSE06, DD-PBE0, HISS, with the search for lower states, in our DFT code, 5 runs (149 atoms): 36 to 45 s each on one H100."]}